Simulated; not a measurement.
{"formula": "MnRhAs6", "space_group": "C2/m", "property": "orbital make-up of the electronic states", "method": {"name": "r²SCAN, with Löwdin's projections of the states", "program": "our DFT code", "known_error": "In our tests on 61 crystals, our DFT code and VASP agreed within 0.05 eV on a centre and 1 point on a share nine times in ten, but another choice of orbitals often changes a share by 10 to 60% of itself, and typically moves a centre by 0.1 eV, or by 0.3 for an early metal's d and 0.7 for a metal's p."}, "notes": ["Our DFT code projects the states on free atoms' orbitals, made orthogonal by Löwdin's method, and our own script averages over energy, so counts and shares are approximate.", "A shell's centre is the mean energy of the middle 80% of its filled states, over all its element's atoms, and its marks are the means around their 10% and 90% points. Its count includes its share of the bonds, so a formally empty shell has one too.", "Energies are from the Fermi level, and states are counted down to −12 eV, or −17 for As 4s and As 4p. A shell may have gaps between its marks, so its centre is a mean and needn't be a level. Weight in a distant band can pull a mark far out, and the centre too.", "Densities of states are of both spins, and are converged to about 5%, except beside narrow peaks and in dips. Those at the Fermi level are averaged over about 0.1 eV, so beside a steep edge they take in its tail.", "The rest of the states lies in shells that aren't named, such as most elements' outer s, or in no orbital, as between the atoms. Most metals' empty p shells aren't projected on, so their neighbours' counts and shares take in part of that weight.", "The remaining notes are on the crystal's structure and ground state.", "r²SCAN can give a metal moments that are too large, or that the real one lacks, and can choose the wrong order."], "values": {"filled_shells": {"Mn 3d": {"electrons_per_atom": 5.6, "centre_eV": -3.16, "lower_mark_eV": -4.8, "upper_mark_eV": -1.3}, "Rh 4d": {"electrons_per_atom": 8.2, "centre_eV": -3.34, "lower_mark_eV": -5.6, "upper_mark_eV": -1.8}, "As 4s": {"electrons_per_atom": 1.7, "centre_eV": -11.35, "lower_mark_eV": -14.0, "upper_mark_eV": -6.5}, "As 4p": {"electrons_per_atom": 3.4, "centre_eV": -3.79, "lower_mark_eV": -8.1, "upper_mark_eV": -1.5}}, "states_at_the_fermi_level_per_eV_per_atom": 0.3, "mean_states_per_eV_per_atom_in_ranges_from_the_fermi_level": {"−1.5 to 0 eV": 0.25, "−0.3 to 0 eV": 0.35, "0 to 0.3 eV": 0.33, "0 to 1.5 eV": 0.47}, "shares_at_the_fermi_level_percent": {"As 4p": 40, "Mn 3d": 37, "Rh 4d": 9, "As 4s": 9, "the rest": 4}, "states_at_the_fermi_level_per_eV_per_atom_of_its_element": {"Mn 3d": 0.9, "Rh 4d": 0.22, "As 4s": 0.035, "As 4p": 0.16}}, "structure": {"cell": {"a": 12.112, "b": 8.53, "c": 8.537, "beta": 135.14}, "sites": [["Mn", "4e", 0.25, 0.25, 0], ["Rh", "4f", 0.25, 0.25, 0.5], ["As", "4i", 0.1441, 0, 0.2976], ["As", "4i", 0.1459, 0, 0.9978], ["As", "8j", 0.0013, 0.3488, 0.3559], ["As", "8j", 0.1512, 0.3547, 0.1517]], "relaxed_in": "r²SCAN", "starting_structure": "a guess, made by putting other elements into another crystal's structure, and relaxing or resizing it with learned potentials"}, "ground_state": {"method": "r²SCAN", "program": "our DFT code", "energy_above_hull_meV_per_atom": 42, "magnetic_order": "antiferromagnetic"}, "notes_on_the_results": {"notes": ["Within 1.5 eV of the Fermi level the density of states, per eV and atom and averaged over about 0.1 eV, is highest (0.81) at the lower end of that range. Within 1.5 eV of the Fermi level it is lowest (0.060) at −0.60 eV."]}, "run_times": {"this_property": ["Our DFT code, r²SCAN single point with density of states (16 atoms, 6×6×6 k-mesh, 11×11×11 k-mesh for the density of states, spin-polarised): 4.5 min on 16 vCPUs (AMD EPYC)."]}}